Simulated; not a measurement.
{"subject": "Segregation of H to the Σ3 (112)[1-10] symmetric tilt boundary of Cu (fcc)", "series": ["Guests at the Σ3 (112)[1-10] symmetric tilt boundary of Cu (fcc), in which the guest changes", "H at the grain boundaries of Cu (fcc), in which the boundary changes", "H at the Σ3 (112)[1-10] symmetric tilt boundary of fcc metals, in which the host changes"], "method": "Plane-wave PAW r²SCAN, at a cutoff of 510 eV, with no spin–orbit coupling, zero-point energy or entropy. The periodic cell has 232 sites and one guest for every 0.63 nm² of the boundary, 8.0 Å from its images. Its size is fixed, and its second boundary, whose atoms are held, is 21.3 Å away. The learned potential PET-MAD proposed forms at the boundary from 68 starts. r²SCAN relaxed 16 of those forms, mostly the likeliest to be lowest. The perfect crystal, in a cell of 108 sites, was searched likewise. The starts had the guest both on sites and in holes, and an atom that it replaces goes to the perfect crystal. A guest beside a vacancy wasn't tried, and a large one may lie lower there. Relaxations ran to 0.015 eV/Å, looser than the program's default, on 6 k-points with a Gaussian smearing of 0.25 eV. Each energy is a single point on 21 k-points, at a smearing of 0.15 eV, with a search for lower electronic states, extrapolated to no smearing. In those the program solves a few k-points and interpolates to the rest, which isn't its default, and the search's trials take a coarser mesh. The other cells' meshes are about as dense. The other methods are such single points on r²SCAN's lowest structures, scaled to their own volume of Cu: PBEsol (480 eV, lengths × 0.9964) and RPBE (480 eV, lengths × 1.0269). Neighbours are an element's atoms up to 1.25 times as far as its nearest. A segregation energy is a form's energy less that of the guest's lowest form in the perfect crystal, so a negative one means that the boundary binds it. Whether the guest would dissolve or precipitate isn't tested.", "known_errors": "In our tests on 14 cases in metals, twice the area moved the lowest segregation energy by 0.04 eV on average (6% of the mean size, and at most 0.20 eV), and the change in the work of separation by 0.05 eV on average (5% of the mean size, and at most 0.39 eV). Harder searches on other potentials found a form over 0.05 eV lower, in the bulk or at the boundary, in none of 40 random cases, and on the faces in 1 of 40.", "lab_check": "This sort missed its lab check, of segregation energies in metals. Differences between guests' enthalpies in one metal were off by 0.43 eV, or 139% of their measured size. The median of three of our higher-energy boundaries stood for a polycrystal. Ours is the lowest site's energy at 0 K, while a measurement is made hot, and averages over many sites.", "clean_boundary": {"method": "r²SCAN", "crystal": "fcc", "sigma": 3, "disorientation_deg": 60.0, "energy_J_m2": 0.657, "excess_volume_A": 0.1, "work_of_separation_J_m2": 2.94, "roomiest_hole_radius_A": 1.91, "roomiest_hole_radius_in_the_bulk_A": 1.79, "repeat_in_coincidence_cells": 1, "found_by": "A search of 1,000 trials on interatomic potentials, ranked by the learned PET-MAD, varied the grains' slide, the boundary's number of atoms and its repeat, at the crystal's composition. r²SCAN relaxed the lowest candidates, and this is the lowest of those that ended soundly, or the simplest that ties with it."}, "in_the_perfect_crystal": [{"form": "interstitial", "r²SCAN": {"nearest_site_of_the_clean_cell_A": 1.79, "guest_to_neighbours_A": {"Cu": [1.83, 1.83, 1.83, 1.83, 1.83, 1.83]}, "guest_Voronoi_volume_A3": 6.1, "largest_move_of_the_host_A": 0.04, "guest_Bader_charge_e": -0.28}}, {"form": "interstitial", "r²SCAN": {"nearest_site_of_the_clean_cell_A": 1.55, "guest_to_neighbours_A": {"Cu": [1.64, 1.64, 1.64, 1.64]}, "guest_Voronoi_volume_A3": 7.0, "largest_move_of_the_host_A": 0.09, "guest_Bader_charge_e": -0.3, "above_the_lowest_eV": 0.21}}], "at_the_boundary": [{"form": "interstitial, 1.4 Å from the plane", "such_places_per_nm2": 6.39, "r²SCAN": {"nearest_site_of_the_clean_cell_A": 1.74, "guest_to_neighbours_A": {"Cu": [1.73, 1.79, 1.79, 1.8, 1.8]}, "guest_Voronoi_volume_A3": 6.9, "largest_move_of_the_host_A": 0.11, "guest_Bader_charge_e": -0.27, "segregation_energy_eV": -0.07}}, {"form": "interstitial, 0.3 Å from the plane", "such_places_per_nm2": 6.39, "r²SCAN": {"nearest_site_of_the_clean_cell_A": 1.73, "guest_to_neighbours_A": {"Cu": [1.8, 1.81, 1.81, 1.81, 1.91, 2.03]}, "guest_Voronoi_volume_A3": 6.6, "largest_move_of_the_host_A": 0.11, "guest_Bader_charge_e": -0.28, "segregation_energy_eV": -0.07}}, {"form": "interstitial, 0.6 Å from the plane", "such_places_per_nm2": 6.39, "r²SCAN": {"nearest_site_of_the_clean_cell_A": 1.46, "guest_to_neighbours_A": {"Cu": [1.74, 1.74, 1.79, 1.83, 1.98]}, "guest_Voronoi_volume_A3": 7.5, "largest_move_of_the_host_A": 0.33, "guest_Bader_charge_e": -0.29, "segregation_energy_eV": -0.07}}, {"form": "interstitial, 2.6 Å from the plane", "such_places_per_nm2": 6.39, "r²SCAN": {"nearest_site_of_the_clean_cell_A": 1.74, "guest_to_neighbours_A": {"Cu": [1.81, 1.81, 1.82, 1.82, 1.91, 1.94]}, "guest_Voronoi_volume_A3": 6.4, "largest_move_of_the_host_A": 0.14, "guest_Bader_charge_e": -0.28, "segregation_energy_eV": -0.06}}, {"form": "interstitial, 0.2 Å from the plane", "such_places_per_nm2": 6.39, "r²SCAN": {"nearest_site_of_the_clean_cell_A": 1.76, "guest_to_neighbours_A": {"Cu": [1.8, 1.85, 1.85, 1.85, 1.85, 1.93]}, "guest_Voronoi_volume_A3": 6.5, "largest_move_of_the_host_A": 0.1, "guest_Bader_charge_e": -0.28, "segregation_energy_eV": -0.06}}, {"form": "interstitial, 2.4 Å from the plane", "such_places_per_nm2": 6.39, "r²SCAN": {"nearest_site_of_the_clean_cell_A": 1.7, "guest_to_neighbours_A": {"Cu": [1.77, 1.81, 1.85, 1.85, 1.9, 1.91]}, "guest_Voronoi_volume_A3": 6.3, "largest_move_of_the_host_A": 0.15, "guest_Bader_charge_e": -0.28, "segregation_energy_eV": -0.04}}], "lowest_form": {"segregation_energy_eV": {"r²SCAN": -0.07, "PBEsol": -0.06, "RPBE": -0.05}, "agreement": "In r²SCAN and PBEsol the boundary binds the guest. In RPBE the value is within 0.05 eV of zero. They span 0.02 eV, or 29% of the largest."}, "cohesion": {"method": "The cell is parted at the weakest cut that was found for the clean boundary (others may be as weak) by 13 Å of vacuum, with a dipole correction, and relaxed. The change in the work of separation is the guest's energy on the faces less that in its lowest form at the boundary (Rice and Wang's measure), so a positive one strengthens it and a negative one embrittles it. This is ideal brittle parting, with no plasticity, and it matters only as far as the guest gathers there. r²SCAN relaxed 3 of the potential's forms on the faces.", "lab_check": "This sort passed its lab check, of the sign of a guest's effect on cohesion in metals. Most of those measurements are loose, and the size of the change is unchecked.", "with_the_guest_in_its_lowest_form_on_or_just_under_either_face": {"form": "added, 0.8 Å beyond the outermost plane of a face", "r²SCAN": {"guest_to_neighbours_A": {"Cu": [1.71, 1.71, 1.79]}, "largest_move_of_the_host_A": 0.12, "guest_Bader_charge_e": -0.32, "change_in_work_function_eV": 0.07, "segregation_energy_eV": -0.81}, "change_in_work_of_separation_eV_per_guest": {"r²SCAN": -0.74, "PBEsol": -0.65, "RPBE": -0.63}, "at_this_coverage": {"r²SCAN": {"J_m2": -0.19, "percent_of_the_clean_work": -6.4}}, "agreement": "The methods agree on the sign. In r²SCAN, PBEsol and RPBE it lowers the work of separation of the boundary. They span 0.11 eV, or 15% of the largest."}, "with_the_guest_left_where_that_cut_finds_it": "the same form"}, "structure": {"about": "The lowest form at the boundary, relaxed in r²SCAN, in Å, from the guest outwards. The boundary is normal to z.", "cell": [[5.057, 6.193, 0.0], [-5.057, 6.193, 0.0], [0.0, 0.0, 42.538]], "atoms": "H 0.00 0.00 0.00; Cu 0.00 -1.71 -0.22; Cu 1.29 0.03 1.24; Cu -1.30 0.03 1.24; Cu 1.30 0.38 -1.19; Cu -1.30 0.38 -1.20; Cu -1.27 2.43 0.25; Cu 1.27 2.43 0.25; Cu 0.00 1.91 2.29; Cu -2.54 -1.67 -0.22; Cu 2.54 -1.67 -0.22; Cu 0.00 2.46 -1.89; Cu 1.27 -1.69 -2.53; Cu -1.27 -1.70 -2.54; Cu 0.00 0.37 -3.35; Cu 1.26 -2.20 2.25; Cu -1.27 -2.20 2.25; Cu 0.00 -0.37 3.39; Cu 2.52 1.90 2.29; Cu -2.53 1.90 2.29; Cu 3.80 0.04 1.21; Cu -3.80 0.04 1.21; Cu -3.80 0.37 -1.18; Cu 3.80 0.37 -1.18; Cu -2.53 2.45 -1.88; Cu 2.53 2.45 -1.88; Cu 1.27 -3.80 0.25; Cu -1.27 -3.80 0.25; Cu 0.00 -3.74 -1.88; Cu -2.53 0.37 -3.35; Cu 2.53 0.37 -3.35; Cu 2.53 -0.37 3.39; Cu -2.53 -0.37 3.39; Cu 0.00 4.54 -0.21; Cu 1.26 4.01 2.23; Cu -1.27 4.01 2.23; Cu 1.26 1.57 4.33; Cu -1.27 1.57 4.33; Cu 0.00 -4.30 2.29; Cu -1.26 2.44 -4.05; Cu 1.27 2.44 -4.05; Cu 0.00 -1.70 -4.75; Cu 0.00 -2.53 4.61; Cu -1.26 4.51 -2.52; Cu 1.27 4.51 -2.52; Cu -2.53 -1.70 -4.75; Cu 2.53 -1.70 -4.75; Cu -1.26 -3.75 -4.06; Cu 1.26 -3.75 -4.06; Cu -1.26 0.36 -5.52; Cu 1.27 0.36 -5.52; Cu 1.26 -0.57 5.58; Cu -1.27 -0.57 5.58; Cu 2.53 -2.53 4.60; Cu -2.53 -2.53 4.60; Cu 0.00 3.66 4.60; Cu 1.26 -4.62 4.32; Cu -1.27 -4.62 4.32; Cu 0.00 4.50 -4.74; Cu 0.00 1.48 6.40; Cu 0.00 2.43 -6.23; Cu -3.79 0.36 -5.52; Cu 3.80 0.36 -5.52; Cu 0.00 -5.82 -3.35; Cu 0.00 5.83 3.39; Cu 3.79 -0.57 5.57; Cu -3.80 -0.57 5.57; Cu 2.53 1.48 6.40; Cu -2.53 1.48 6.40; Cu -2.52 2.43 -6.23; Cu 2.53 2.43 -6.23; Cu -1.26 -1.70 -6.95; Cu 1.27 -1.70 -6.95; Cu 0.00 -3.77 -6.24; Cu 1.26 -2.65 6.92; Cu -1.27 -2.65 6.92; Cu 0.01 0.36 -7.71; Cu 0.00 -0.61 7.76; Cu 1.26 3.55 6.92; Cu -1.26 3.55 6.92; Cu 0.00 -4.71 6.40; Cu -2.52 0.36 -7.71; Cu 2.53 0.36 -7.71; Cu 2.53 -0.61 7.76; Cu -2.53 -0.61 7.76; Cu -1.26 4.49 -6.95; Cu 1.27 4.49 -6.95; Cu -1.26 1.46 8.52; Cu 1.26 1.46 8.52; Cu -1.26 2.42 -8.42; Cu 1.27 2.42 -8.42; Cu 0.01 -1.71 -9.15; Cu -1.26 -3.77 -8.42; Cu 1.27 -3.77 -8.42; Cu -3.79 1.46 8.52; Cu 3.79 1.46 8.52; Cu 0.00 -2.67 9.17; Cu 0.00 5.58 7.76; Cu -2.52 -1.71 -9.15; Cu 2.54 -1.71 -9.15; Cu 0.01 -5.84 -7.71; Cu 0.00 3.52 9.17; Cu -2.53 -2.67 9.17; Cu 2.53 -2.67 9.17; Cu -1.26 0.35 -9.90; Cu 1.27 0.35 -9.90; Cu -1.26 -0.62 9.95; Cu 1.27 -0.62 9.95; Cu 0.01 4.48 -9.15; Cu -3.79 0.35 -9.90; Cu 3.80 0.35 -9.90; Cu -3.79 -0.62 9.95; Cu 3.80 -0.62 9.95; Cu 0.00 1.45 10.69; Cu 0.01 2.41 -10.60; Cu -2.53 1.45 10.69; Cu 2.53 1.45 10.69; Cu -2.52 2.41 -10.59; Cu 2.54 2.41 -10.60; Cu 0.01 -3.79 -10.60; Cu -1.25 -1.72 -11.33; Cu 1.27 -1.72 -11.33; Cu 0.00 -4.74 10.69; Cu -1.26 -2.68 11.38; Cu 1.27 -2.68 11.38; Cu -1.26 3.51 11.38; Cu 1.27 3.51 11.38; Cu 0.01 0.33 -12.12; Cu 0.00 -0.62 12.14; Cu -1.25 4.47 -11.33; Cu 1.27 4.48 -11.33; Cu -2.52 0.33 -12.11; Cu 2.54 0.33 -12.11; Cu -2.52 -0.62 12.14; Cu 2.53 -0.62 12.14; Cu -1.26 1.44 12.87; Cu 1.27 1.44 12.87; Cu -1.25 2.39 -12.76; Cu 1.27 2.40 -12.76; Cu 0.00 5.57 12.14; Cu -1.25 -3.80 -12.76; Cu 1.28 -3.80 -12.76; Cu 0.01 -5.86 -12.12; Cu -3.79 1.44 12.87; Cu 3.80 1.44 12.87; Cu 0.01 -1.73 -13.52; Cu 0.01 -2.69 13.58; Cu -2.52 -1.73 -13.52; Cu 2.54 -1.73 -13.52; Cu 0.01 3.50 13.57; Cu -2.52 -2.69 13.57; Cu 2.53 -2.69 13.57; Cu 0.01 4.47 -13.52; Cu -1.26 -0.63 14.33; Cu 1.27 -0.63 14.33; Cu -1.25 0.31 -14.36; Cu 1.28 0.31 -14.36; Cu -3.79 -0.63 14.33; Cu 3.80 -0.63 14.33; Cu -3.78 0.31 -14.36; Cu 3.80 0.31 -14.36; Cu 0.01 2.37 -14.89; Cu 0.01 1.43 15.05; Cu -2.52 2.37 -14.89; Cu 2.54 2.37 -14.89; Cu -2.52 1.43 15.05; Cu 2.54 1.43 15.05; Cu 0.01 -3.82 -14.89; Cu 0.01 -4.76 15.05; Cu -1.25 -1.77 -15.71; Cu 1.28 -1.77 -15.71; Cu -1.26 -2.69 15.76; Cu 1.27 -2.69 15.76; Cu -1.26 3.50 15.76; Cu 1.27 3.50 15.76; Cu -1.25 4.42 -15.71; Cu 1.28 4.42 -15.71; Cu 0.01 -0.63 16.54; Cu 0.01 0.19 -16.68; Cu -2.52 -0.63 16.54; Cu 2.54 -0.63 16.54; Cu -2.51 0.19 -16.68; Cu 2.54 0.19 -16.68; Cu -1.25 2.27 -16.96; Cu 1.28 2.27 -16.96; Cu -1.25 1.43 17.23; Cu 1.27 1.43 17.23; Cu 0.01 5.56 16.54; Cu -1.25 -3.92 -16.96; Cu 1.28 -3.92 -16.96; Cu -3.78 1.43 17.23; Cu 3.80 1.43 17.23; Cu 0.01 -6.01 -16.68; Cu 0.01 -1.98 -17.89; Cu 0.01 -2.70 17.94; Cu -2.52 -1.98 -17.89; Cu 2.54 -1.98 -17.89; Cu 0.01 3.50 17.93; Cu -2.52 -2.70 17.94; Cu 2.54 -2.70 17.94; Cu 0.01 4.21 -17.89; Cu -1.25 -0.64 18.76; Cu 1.27 -0.64 18.76; Cu -1.25 -0.16 -19.04; Cu 1.27 -0.16 -19.04; Cu 0.01 1.95 -18.99; Cu -3.78 -0.64 18.76; Cu 3.80 -0.64 18.76; Cu -2.52 1.95 -18.99; Cu 2.54 1.95 -18.99; Cu -3.78 -0.16 -19.04; Cu 3.80 -0.16 -19.04; Cu 0.01 1.41 19.39; Cu 0.01 -4.25 -18.99; Cu -2.52 1.41 19.39; Cu 2.54 1.41 19.39; Cu 0.01 -4.78 19.39; Cu -1.25 -2.38 -20.05; Cu 1.27 -2.38 -20.05; Cu -1.25 -2.70 20.10; Cu 1.28 -2.70 20.10; Cu -1.25 3.49 20.10; Cu 1.28 3.49 20.10; Cu -1.25 3.81 -20.05; Cu 1.27 3.81 -20.05; Cu 0.01 -0.68 21.07; Cu -1.25 1.45 -21.03; Cu 1.27 1.45 -21.03; Cu -2.52 -0.68 21.07; Cu 2.54 -0.68 21.07; Cu -3.78 1.45 -21.03; Cu 3.80 1.45 -21.03; Cu 0.01 5.51 21.07"}, "run_times": ["relaxations with the learned potential PET-MAD, which propose the guest's sites, 3 runs (108 to 232 atoms): 102 to 580 s each on 16 vCPUs (AMD EPYC).", "r²SCAN relaxation, 4 runs (108 to 109 atoms): 88 to 108 s each on 8 vCPUs (AMD EPYC).", "r²SCAN single point, with a search for lower electronic states, in the DFT code, 11 runs (108 to 233 atoms): 36 to 187 s each on one H200.", "r²SCAN single point, with a search for lower electronic states, in the DFT code, 2 runs (109 atoms): 390 to 593 s each on 16 vCPUs (AMD EPYC, Intel Xeon).", "PBEsol stresses of the perfect crystal, for its lattice, in the DFT code (1 atoms): 4 s on 16 vCPUs (AMD EPYC).", "PBEsol single point, with a search for lower electronic states, in the DFT code, 6 runs (108 to 233 atoms): 22 to 77 s each on one H200.", "RPBE stresses of the perfect crystal, for its lattice, in the DFT code (1 atoms): 5 s on 16 vCPUs (AMD EPYC).", "RPBE single point, with a search for lower electronic states, in the DFT code, 5 runs (109 to 233 atoms): 28 to 82 s each on one H200.", "RPBE single point, with a search for lower electronic states, in the DFT code (108 atoms): 30 s on one H100.", "r²SCAN relaxation, 14 runs (232 to 233 atoms): 17 to 25 s each on one H200.", "r²SCAN relaxation, 9 runs (232 to 233 atoms): 276 to 699 s each on 32 vCPUs (AMD EPYC, Intel Xeon)."]}